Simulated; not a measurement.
{"property": "nucleation of a metal on a surface: a small cluster, flat against heaped", "metal": "Re", "atoms": 5, "substrate": "Si(111), with one CH₃ on each top Si atom", "series": ["Re clusters on Si(111), with one CH₃ on each top Si atom, by the number of atoms", "Clusters of 5 atoms on Si(111), with one CH₃ on each top Si atom, by the metal", "Clusters of 5 Re atoms, by the substrate"], "slab": "The slab was cut from the bulk crystal, with 3 bilayers and an H-capped back. The lowest bilayer and its H are held. Its cell has 99 atoms. A cluster on top may be only metastable, and bindings can't be compared between metals here.", "method": "Plane-wave PAW DFT, with a dipole correction, a 2×2 k-mesh and 0.03 eV of Gaussian smearing, from which the energies are extrapolated to none. r²SCAN+rVV10 (cutoff 510 eV) chose the structures. PBEsol (510 eV) and rev-vdW-DF2 (510 eV) relaxed those again wherever they give a value, with no wider search. All are on r²SCAN+rVV10's lattice. In the DFT code each final energy had a search for lower electronic states with collinear spins, which doesn't try every magnetic order. There is no spin–orbit, zero-point or thermal term, and no vibrations were calculated. The free atom is in each method's lowest state, which needn't be the real atom's.", "search": "The learned potentials PET-MAD-S v1.6.0 and PET-OMat-S v1.0.0 (with D3) and a third one relaxed 486 random, grown and altered starts, and any that split or came within 4.3 Å of its periodic image was dropped. r²SCAN+rVV10 at 450 eV on a 1×1 k-mesh shifted off Γ began to relax 12 of their low structures, and went on with 4, of which 2 had the full settings. A potential also chose some of the relaxations' steps, but every structure here ends on DFT's own forces (at most 0.06 eV/Å, or 0.08 in the other relaxed methods).", "definitions": "A cluster is heaped if an atom sits on top of others, or stands over 1.2 Å above one and clearly further from the slab, so an upright one counts. Any other is called flat, and can be tilted, puckered or even three-dimensional. Either may be a saddle. One under which a bond of the slab has parted counts apart, as reacted. Reactions, alloying and defects weren't searched for. But for their difference, the energies are of the lower of flat and heaped, and a positive binding is a gain.", "known_errors": "This method missed our own marks against measurements. In r²SCAN+rVV10, dimers' binding on metals had a median error of 47% (0.09 eV; always guessing the measured median gives 34%), too strong in 6 of 14, with the right sign in 10 of 11 changes over 0.1 eV. Lone atoms' binding, nearly all on metals, had a median error of 26% (0.53 eV; always guessing the measured median gives 15%), too strong in 21 of 26, with the right sign in 48 of 62 changes over 0.1 eV. Whether the flat cluster of six is the lower gave the observed wetting in 50 of 59 pairs, and wrongly said 'wets' in 9 and 'does not wet' in 0, while guessing that metals alone are wetted gets 50. No nitride, silica or passivated face was among these. A search of twice the effort from another seed, on 25 random pairs of this sort, ended over 0.1 eV lower for 8 of 129 structures and as much higher for 1 (by at most 1.2 eV, or 11% of that one's binding against free atoms). It found 6 forms that the first hadn't, and missed 3. With a denser mesh (and a metal one layer thicker) or a wider sheet, the binding per atom of 12 clusters of four against free atoms moved by at most 0.09 eV (2%). Heaped less flat moved by at most 0.11 eV (10% of its mean size), but for one case whose new search missed the lowest heap, by 2.0 eV.", "doubts": ["Some of these results are doubtful; see the notes after them."], "energies_eV": {"binding per atom, against lone adatoms": {"PBEsol": 4.43, "rev-vdW-DF2": 3.79}, "binding of the last atom, against a lone adatom": {"PBEsol": 6.16, "rev-vdW-DF2": 4.97}, "energy per atom over the bulk metal": {"PBEsol": 4.29, "rev-vdW-DF2": 4.15}, "binding per atom, against free atoms": {"PBEsol": 4.5, "rev-vdW-DF2": 3.93}, "binding against two clusters, of 3 and 2 atoms": {"PBEsol": 7.38, "rev-vdW-DF2": 6.41}}, "agreement_on_the_sign": {"binding per atom, against lone adatoms": "all 3 methods agree"}, "forms_not_found": {"flat": "Of the flat structures that r²SCAN+rVV10 followed, 1 became heaped."}, "structures_in_r²SCAN+rVV10": {"surface_cell_ang": [[11.53, 0.0], [-5.77, 9.99]], "heaped": {"shape": "three-dimensional", "raised_atoms": 2, "distances_between_neighbours_ang": [2.27, 2.31, 2.35, 2.37, 2.38, 2.41, 2.55, 2.59, 3.27, 3.31], "each_atom's_nearest_in_the_slab_ang": ["H 2.20, H 2.51, C 2.66", "H 4.02", "H 4.06", "H 2.11, H 2.20, C 2.50", "H 2.04, H 2.22, C 2.43"], "heights_over_the_clean_slab's_highest_atom_but_H_ang": [2.53, 4.25, 4.21, 2.13, 2.1], "largest_move_of_a_slab_atom_but_H_ang": 0.27, "bader_charge_e": 0.22, "atoms'_Hirshfeld_moments_muB": [1.9, 0.6, 0.7, -0.1, 0.0], "moment_of_the_cell_muB": 3.1, "highest_filled_and_lowest_empty_level_on_the_mesh_from_the_vacuum_eV": [-3.73, -3.66], "binding_within_the_cluster_lifted_off_and_frozen_eV": 16.77, "binding_of_that_frozen_cluster_to_the_slab_eV": 1.31, "distance_to_its_periodic_image_ang": 9.0, "atoms_from_its_middle_ang": ["Re -0.01 1.39 -0.52", "Re 1.13 0.23 1.21", "Re -1.18 0.12 1.17", "Re 1.16 -0.84 -0.92", "Re -1.10 -0.91 -0.95"], "nearest_slab_atoms_ang": ["H -1.75 -0.44 -2.82", "H 1.16 -1.96 -2.71", "H 0.63 1.33 -2.62", "H 2.35 -0.54 -2.74", "H -1.35 -2.24 -2.71", "C -2.06 -1.49 -3.10", "C 2.14 -1.57 -3.09", "H -1.04 2.05 -2.71", "C -0.01 2.12 -3.07", "H -3.09 -1.67 -2.77", "H 0.39 3.11 -2.84", "H 2.94 -2.25 -2.79", "H -3.16 1.18 -2.59"]}}, "lone_adatom": {"binding_against_the_free_atom_eV": {"PBEsol": 0.08, "rev-vdW-DF2": 0.14}, "in_r²SCAN+rVV10": {"each_atom's_nearest_in_the_slab_ang": ["H 3.28"], "heights_over_the_clean_slab's_highest_atom_but_H_ang": [3.29], "largest_move_of_a_slab_atom_but_H_ang": 0.01, "bader_charge_e": 0.03, "atoms'_Hirshfeld_moments_muB": [5.0], "moment_of_the_cell_muB": 5.0, "highest_filled_and_lowest_empty_level_on_the_mesh_from_the_vacuum_eV": [-4.12, -2.88]}}, "free_atom's_unpaired_electrons": {"r²SCAN+rVV10": 5.0, "PBEsol": 5.0, "rev-vdW-DF2": 5.0, "HSE06+D3(BJ)": 5.0}, "bulk_metal_cohesive_energy_eV": {"r²SCAN+rVV10": 7.96, "PBEsol": 8.79, "rev-vdW-DF2": 8.08}, "clean_slab_in_r²SCAN+rVV10": {"band_edges_from_the_vacuum_on_a_3x3_mesh_through_Gamma_eV": [-3.96, -2.72]}, "other_runs": "Those of the lone adatom, the clean slab and the other references are in this pair's record of two atoms, and each smaller cluster's in its own.", "notes_on_the_results": {"doubts": ["With 1, 2 and 3 Re a reacted structure lies lower in r²SCAN+rVV10, so the intact ones that the energies use are only metastable."]}, "run_times": ["relaxations with a learned potential, and not DFT, 4 runs (104 atoms): 1 to 32 s each on one shared H100.", "search for a cluster's structures on the learned potential PET-MAD-S v1.6.0 (104 atoms): 992 s on 8 vCPUs (AMD EPYC).", "search for a cluster's structures on the learned potential PET-OMat-S v1.0.0 (104 atoms): 1,045 s on 8 vCPUs (AMD EPYC).", "r²SCAN+rVV10 points of a first look at a cluster (first steps chosen on PET-OMat-S v1.0.0, corrected to them), in the DFT code, 4 runs (104 atoms): 23 to 34 s each on one H100.", "r²SCAN+rVV10 points of a first look at a cluster, in the DFT code, 5 runs (104 atoms): 15 to 31 s each on one H100.", "r²SCAN+rVV10 points of a first look at a cluster (first steps chosen on PET-MAD-S v1.6.0, corrected to them), in the DFT code, 3 runs (104 atoms): 25 to 31 s each on one H100.", "r²SCAN+rVV10 points that relax a cluster (first steps chosen on PET-MAD-S v1.6.0, corrected to them), in the DFT code (104 atoms): 30 s on one H100.", "r²SCAN+rVV10 points that relax a cluster, in the DFT code, 2 runs (104 atoms): 16 to 17 s each on one H100.", "r²SCAN+rVV10 points that relax a cluster (first steps chosen on PET-OMat-S v1.0.0, corrected to them), in the DFT code (104 atoms): 23 s on one H100.", "r²SCAN+rVV10 points that relax a cluster, with the search for lower states (first steps chosen on PET-MAD-S v1.6.0, corrected to them), in the DFT code (104 atoms): 50 s on one H100.", "r²SCAN+rVV10 points that relax a cluster, with the search for lower states, in the DFT code (104 atoms): 31 s on one H100.", "PBEsol points that relax a cluster, with the search for lower states (first steps chosen on PET-MAD-S v1.6.0, corrected to them), in the DFT code (104 atoms): 39 s on one H100.", "rev-vdW-DF2 points that relax a cluster, with the search for lower states (first steps chosen on PET-MAD-S v1.6.0, corrected to them), in the DFT code (104 atoms): 37 s on one H100.", "r²SCAN+rVV10 single points of a cluster lifted off its slab, with the search for lower states, in the DFT code (5 atoms): 25 s on one H100."]}